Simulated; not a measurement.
{"material": "P-31m CaSb₂O₆(11-20) on R-3m B(10-11)", "family": "junctions of semiconductors and insulators", "design": {"substrate": "B", "film": "CaSb2O6", "fit": 1}, "method": "One abrupt interface between two stoichiometric slabs in vacuum, at 0 K, with the film strained to the substrate. Indices are on the axes of each space group's standard setting. Each crystal was relaxed beforehand in r²SCAN+rVV10 in VASP. The learned potential PET-MAD ranked its faces and endings, and with D3 chose the arrangement, and but for magnetic metals and some other magnets set the film's thinning and inner displacements and each slab's far face, which DFT holds as they are. r²SCAN+rVV10 in our DFT code (PAW, 480 eV, dipole correction) relaxed up to 6 Å on each side of the interface, and the same atoms of each slab alone, for up to three pairs of endings. The values are those of the pair with the highest work of separation less the cost of its two cuts, which is the potential's. That pair's bare substrate is then looked up in a table, made once beforehand, of the slabs that this library's calculations relaxed for the same cut of that face. The lowest in the same cell and on the same k-mesh is taken, unless one on another mesh, or in a smaller cell that tiles this one, is clearly lower. Any with more paired anions is passed over. The table's slab is run as it stands, in this cell and on this k-mesh, and here it's 0.30 J/m² lower than the search's own. So the work of separation, the substrate's bare levels and the dipole are that slab's. The bare film is the search's own, and may not be its lowest. The field that carries the joined cell's band edges to the interface is still fitted with the search's own slab. Band edges are those of the unstrained bulk crystals in HSE06, plus any spin–orbit shift, lined up by the atoms' potentials in each slab's middle, and followed to the interface along any field there. The spin–orbit shifts of CaSb₂O₆ are from r²SCAN in VASP.", "check_against_measurements": {"summary": "The valence offsets were compared with published measurements on 103 pairs, whatever face was measured, and the conduction offsets on 40, many of them derived from measured gaps. They were 0.91 and 0.93 eV off (root mean square). Half of the valence offsets were within 0.38 eV, but 19 missed by over 1 eV, and the worst by 3.9 eV. Sorted afterwards, those with a face that is said to be made neutral by a partly filled plane, or with a warning of a field, did no better than predicting no change, and those with a gap of over 6 eV were about 1.2 eV off. The work and the dipole are unchecked. About a fifth of the library was added after this comparison: most of its magnets, ordered alloys and semimetals, every crystal of over 24 atoms, and those with Pr, Nd or a noble gas.", "properties": {"valence offset": {"bar": "missed, with a mean error in a change of 0.92 eV, against a bar of 0.35 and 1.76 for predicting no change", "least_change_taken_as_resolved": "0.95 eV"}, "conduction offset": {"bar": "missed, with a mean error in a change of 0.70 eV, against a bar of 0.35 and 1.42 for predicting no change", "least_change_taken_as_resolved": "0.95 eV"}}}, "known_limit": "Our DFT code often warns that a k-mesh, which is shifted off Γ, lacks the crystal's symmetry. For 107 bulk crystals with that warning, the HSE06 gaps were within 0.1 eV of VASP's. Its effect on the slabs is untested.", "warnings": ["Nothing tests how far the two crystals would react in time, or whether this interface could be grown. Other faces, endings or oxygen contents can give very different values."], "caution": "Some of these results are doubtful; see the notes after them.", "substrate": {"formula": "B", "space_group": "R-3m", "lattice_lengths_A": [4.896, 4.896, 12.508], "face": "(10-11)", "cells_in_the_ending": 1, "outer_planes_before_relaxing": "B₂, B₂ at 0.6 Å, B₄ at 1.5 Å, B₂ at 2.4 Å", "hse06_gap_eV": 2.05, "r2scan_rvv10_gap_without_spin_orbit_coupling_eV": 1.59, "spin_orbit_coupling_included": false, "bare_ionisation_energy_eV": 5.67, "bare_electron_affinity_eV": 3.62}, "film": {"formula": "CaSb2O6", "space_group": "P-31m", "lattice_lengths_A": [5.253, 5.253, 4.989], "face": "(11-20)", "cells_in_the_ending": 1, "outer_planes_before_relaxing": "O₃, CaSb₂ at 1.0 Å, O₃ at 1.8 Å, O₃ at 2.7 Å", "on_the_relaxed_bare_face": "each element's outermost atom lies at a depth of 0.0 Å for O, 1.0 Å for Ca and 1.0 Å for Sb", "note": "The lattice lengths are the unstrained crystal's, and the bare levels the strained film's.", "hse06_gap_eV": 4.8, "r2scan_rvv10_gap_without_spin_orbit_coupling_eV": 3.64, "spin_orbit_coupling_included": true, "bare_ionisation_energy_eV": 9.2, "bare_electron_affinity_eV": 4.4}, "fit": "1 cell of CaSb₂O₆(11-20) on 2 of B(10-11), with [0001] along [1-210], in 43.1 Å² and 159 atoms; the film is strained by −1.9% and −3.2% in the plane and +2.0% along its normal", "values": {"valence_offset_eV": -3.48, "conduction_offset_eV": -0.73, "work_of_separation_J_per_m2": 3.86, "shortest_distance_across_A": 1.41, "interface_dipole_eV": 0.05, "alignment": "staggered (type II), with the lower conduction edge in CaSb₂O₆ and the higher valence edge in B"}, "standard_errors": {}, "definitions": {"valence_offset_eV": "The film's valence edge less the substrate's.", "conduction_offset_eV": "The film's conduction edge less the substrate's.", "work_of_separation_J_per_m2": "The energy to part the interface into two relaxed slabs, with the film still strained.", "shortest_distance_across_A": "The shortest distance between an atom of the substrate and one of the film.", "interface_dipole_eV": "How far joining raises the film's levels against the substrate's, from where a common vacuum level puts them."}, "search": ["the learned potential PET-MAD, with D3's dispersion, relaxed 32 placings, and has a work of separation of 4.10 J/m² for this one, against its own bare slabs", "B ends, before relaxing and in one cell of its face, in B₂, B₂ at 0.6 Å, B₄ at 1.5 Å, B₂ at 2.4 Å", "CaSb₂O₆ ends, before relaxing and in one cell of its face, in O₃, CaSb₂ at 1.0 Å, O₃ at 1.8 Å, O₃ at 2.7 Å"], "other_endings": [], "bonding": "shortest distance across 1.41 Å (O–B, the film's atom first); contacts within 1.17 times their covalent radii and 0.7 Å of both atoms' shortest: O–B 7.0 per nm² at 1.41–1.42 Å, Sb–B 2.3 per nm² at 2.28 Å, Ca–B 2.3 per nm² at 3.01 Å", "structure": {"cell_A": [[4.896, 0.0, 0.0], [0.0, 8.805, 0.0], [0.0, 0.0, 48.0]], "symbols": "B B B B B B B B B B B B B B B B B B B B B B B B B B B B B B B B B B B B B B B B B B B B B B B B B B B B B B B B B B B B B B B B B B B B B B B B B B B B B B B B B B B B B B B B B B B B B B B B O O O Ca Sb Sb O O O O O O Ca Sb Sb O O O O O O Ca Sb Sb O O O O O O Ca Sb Sb O O O O O O Ca Sb Sb O O O O O O Ca Sb Sb O O O O O O Ca Sb Sb O O O", "substrate_atoms": 96, "positions_from_the_learned_potential_A": [[2.45, 1.08, 7.07], [2.45, 2.67, 7.12], [0.9, 1.88, 7.51], [4.0, 1.88, 7.51], [1.56, 0.41, 8.37], [3.34, 0.41, 8.37], [3.32, 3.31, 8.44], [1.57, 3.31, 8.44], [3.89, 1.84, 9.3], [1.01, 1.84, 9.3], [2.45, 0.91, 9.79], [2.45, 2.69, 9.87], [0.0, 2.36, 10.91], [0.0, 4.17, 11.0], [3.45, 3.22, 11.48], [1.44, 3.22, 11.48], [4.03, 1.75, 12.33], [0.87, 1.75, 12.33], [3.32, 0.25, 12.41], [1.58, 0.25, 12.41], [1.44, 3.18, 13.26], [3.45, 3.18, 13.26], [0.0, 2.24, 13.76], [4.9, 4.02, 13.85], [2.45, 3.74, 14.91], [4.9, 1.12, 15.0], [3.45, 0.18, 15.5], [1.44, 0.18, 15.5], [1.58, 3.11, 16.35], [3.32, 3.11, 16.35], [0.87, 1.61, 16.43], [4.03, 1.61, 16.43], [1.44, 0.14, 17.27], [3.45, 0.14, 17.27], [2.45, 3.61, 17.76], [4.89, 1.0, 17.85], [2.44, 0.67, 18.89], [2.44, 2.47, 18.97], [0.99, 1.53, 19.43], [3.86, 1.53, 19.48], [1.57, 0.07, 20.31], [3.3, 0.06, 20.35], [3.31, 2.95, 20.4], [1.55, 2.95, 20.35], [3.94, 1.48, 21.25], [0.91, 1.48, 21.19], [2.42, 0.62, 21.77], [2.35, 2.44, 21.84], [0.0, 5.48, 7.07], [0.0, 7.08, 7.12], [3.34, 6.28, 7.51], [1.55, 6.28, 7.51], [4.01, 4.81, 8.37], [0.89, 4.81, 8.37], [0.88, 7.72, 8.44], [4.02, 7.72, 8.44], [1.44, 6.24, 9.3], [3.46, 6.24, 9.3], [4.9, 5.31, 9.79], [4.9, 7.1, 9.87], [2.45, 6.77, 10.91], [2.45, 8.57, 11.0], [1.0, 7.62, 11.48], [3.89, 7.62, 11.48], [1.58, 6.16, 12.33], [3.32, 6.16, 12.33], [0.87, 4.65, 12.41], [4.03, 4.65, 12.41], [3.89, 7.58, 13.26], [1.0, 7.58, 13.26], [2.45, 6.64, 13.76], [2.45, 8.43, 13.85], [4.9, 8.14, 14.91], [2.45, 5.53, 15.0], [1.0, 4.58, 15.5], [3.89, 4.58, 15.5], [4.03, 7.52, 16.35], [0.87, 7.52, 16.35], [3.32, 6.01, 16.43], [1.58, 6.01, 16.43], [3.89, 4.54, 17.27], [1.0, 4.54, 17.27], [4.89, 8.0, 17.75], [2.45, 5.4, 17.86], [0.01, 5.08, 18.89], [0.0, 6.88, 18.98], [3.48, 5.93, 19.48], [1.45, 5.95, 19.46], [4.04, 4.45, 20.36], [0.87, 4.48, 20.33], [0.89, 7.36, 20.37], [4.03, 7.36, 20.39], [1.57, 5.9, 21.22], [3.38, 5.88, 21.24], [0.04, 5.05, 21.75], [0.05, 6.81, 21.82], [4.43, 5.27, 40.93], [4.43, 8.33, 40.93], [4.22, 2.4, 40.73], [3.08, 6.8, 39.92], [0.28, 0.88, 39.92], [0.29, 3.91, 39.92], [1.53, 2.39, 39.46], [1.58, 8.48, 38.92], [1.58, 5.11, 38.92], [4.28, 0.83, 38.16], [4.28, 3.96, 38.16], [4.32, 6.8, 37.94], [2.87, 2.39, 37.24], [0.52, 5.3, 37.24], [0.52, 8.29, 37.24], [1.61, 6.8, 36.54], [1.59, 4.0, 36.22], [1.59, 0.79, 36.22], [4.3, 5.2, 35.56], [4.3, 8.4, 35.56], [4.29, 2.4, 35.26], [2.94, 6.8, 34.56], [0.49, 0.9, 34.56], [0.49, 3.89, 34.56], [1.58, 2.39, 33.85], [1.57, 8.39, 33.56], [1.57, 5.2, 33.56], [4.3, 0.8, 32.88], [4.3, 3.99, 32.88], [4.29, 6.8, 32.58], [2.94, 2.4, 31.88], [0.49, 5.31, 31.88], [0.49, 8.29, 31.88], [1.58, 6.8, 31.17], [1.57, 3.99, 30.88], [1.57, 0.8, 30.88], [4.3, 5.2, 30.2], [4.3, 8.4, 30.2], [4.29, 2.4, 29.9], [2.94, 6.8, 29.2], [0.49, 0.9, 29.2], [0.49, 3.89, 29.2], [1.58, 2.39, 28.5], [1.54, 8.38, 28.17], [1.52, 5.2, 28.13], [4.24, 0.82, 27.57], [4.26, 3.91, 27.51], [4.19, 6.76, 27.22], [2.9, 2.33, 26.36], [0.37, 5.26, 26.49], [0.38, 8.29, 26.56], [1.4, 6.79, 25.76], [1.5, 4.04, 25.38], [1.44, 0.72, 25.43], [4.14, 5.08, 24.86], [4.03, 8.57, 25.06], [4.46, 2.29, 24.22], [2.89, 6.82, 24.07], [0.39, 0.53, 23.7], [0.45, 3.92, 23.68], [2.17, 3.06, 23.06], [2.25, 8.79, 23.0], [0.02, 7.44, 23.06]], "relaxed_positions_A": [[2.45, 1.08, 7.07], [2.45, 2.67, 7.12], [0.9, 1.88, 7.51], [4.0, 1.88, 7.51], [1.56, 0.41, 8.37], [3.34, 0.41, 8.37], [3.32, 3.31, 8.44], [1.57, 3.31, 8.44], [3.89, 1.84, 9.3], [1.01, 1.84, 9.3], [2.45, 0.91, 9.79], [2.45, 2.69, 9.87], [0.0, 2.36, 10.91], [0.0, 4.17, 11.0], [3.45, 3.22, 11.48], [1.44, 3.22, 11.48], [4.03, 1.75, 12.33], [0.87, 1.75, 12.33], [3.32, 0.25, 12.41], [1.58, 0.25, 12.41], [1.44, 3.18, 13.26], [3.45, 3.18, 13.26], [0.0, 2.24, 13.76], [4.9, 4.02, 13.85], [2.45, 3.74, 14.91], [4.9, 1.12, 15.0], [3.45, 0.18, 15.5], [1.44, 0.18, 15.5], [1.58, 3.11, 16.35], [3.32, 3.11, 16.35], [0.87, 1.61, 16.43], [4.03, 1.61, 16.43], [1.44, 0.14, 17.27], [3.45, 0.14, 17.27], [2.45, 3.6, 17.77], [4.9, 0.98, 17.87], [2.45, 0.7, 18.92], [2.45, 2.49, 19.01], [1.0, 1.54, 19.47], [3.87, 1.54, 19.55], [1.57, 0.09, 20.34], [3.29, 0.08, 20.4], [3.3, 2.98, 20.47], [1.55, 2.98, 20.41], [3.87, 1.51, 21.32], [0.94, 1.51, 21.2], [2.38, 0.65, 21.82], [2.34, 2.44, 21.89], [0.0, 5.48, 7.07], [0.0, 7.08, 7.12], [3.34, 6.28, 7.51], [1.55, 6.28, 7.51], [4.01, 4.81, 8.37], [0.89, 4.81, 8.37], [0.88, 7.72, 8.44], [4.02, 7.72, 8.44], [1.44, 6.24, 9.3], [3.46, 6.24, 9.3], [4.9, 5.31, 9.79], [4.9, 7.1, 9.87], [2.45, 6.77, 10.91], [2.45, 8.57, 11.0], [1.0, 7.62, 11.48], [3.89, 7.62, 11.48], [1.58, 6.16, 12.33], [3.32, 6.16, 12.33], [0.87, 4.65, 12.41], [4.03, 4.65, 12.41], [3.89, 7.58, 13.26], [1.0, 7.58, 13.26], [2.45, 6.64, 13.76], [2.45, 8.43, 13.85], [4.9, 8.14, 14.91], [2.45, 5.53, 15.0], [1.0, 4.58, 15.5], [3.89, 4.58, 15.5], [4.03, 7.52, 16.35], [0.87, 7.52, 16.35], [3.32, 6.01, 16.43], [1.58, 6.01, 16.43], [3.89, 4.54, 17.27], [1.0, 4.54, 17.27], [4.89, 8.0, 17.77], [2.45, 5.39, 17.87], [-0.01, 5.1, 18.92], [-0.01, 6.89, 19.0], [3.46, 5.94, 19.52], [1.43, 5.95, 19.49], [4.02, 4.49, 20.4], [0.87, 4.5, 20.37], [0.87, 7.38, 20.42], [4.01, 7.37, 20.43], [1.54, 5.93, 21.26], [3.37, 5.92, 21.29], [0.03, 5.08, 21.78], [0.02, 6.83, 21.86], [4.38, 5.27, 40.96], [4.38, 8.33, 40.96], [4.17, 2.4, 40.76], [3.03, 6.8, 39.95], [0.23, 0.88, 39.95], [0.23, 3.91, 39.95], [1.48, 2.39, 39.49], [1.53, 8.48, 38.95], [1.53, 5.12, 38.95], [4.23, 0.83, 38.19], [4.23, 3.96, 38.19], [4.26, 6.8, 37.97], [2.82, 2.4, 37.27], [0.47, 5.3, 37.27], [0.47, 8.29, 37.27], [1.56, 6.8, 36.57], [1.54, 4.0, 36.25], [1.54, 0.79, 36.25], [4.25, 5.2, 35.59], [4.25, 8.4, 35.59], [4.24, 2.4, 35.29], [2.89, 6.8, 34.59], [0.44, 0.91, 34.59], [0.44, 3.89, 34.59], [1.53, 2.4, 33.88], [1.52, 8.4, 33.59], [1.52, 5.2, 33.59], [4.25, 0.8, 32.91], [4.25, 4.0, 32.91], [4.24, 6.8, 32.61], [2.89, 2.4, 31.91], [0.44, 5.31, 31.91], [0.44, 8.29, 31.91], [1.53, 6.8, 31.2], [1.52, 3.99, 30.91], [1.52, 0.8, 30.91], [4.25, 5.2, 30.23], [4.25, 8.4, 30.23], [4.24, 2.4, 29.93], [2.89, 6.8, 29.23], [0.44, 0.91, 29.23], [0.44, 3.89, 29.23], [1.53, 2.4, 28.52], [1.48, 8.38, 28.22], [1.47, 5.2, 28.18], [4.19, 0.81, 27.62], [4.22, 3.92, 27.54], [4.14, 6.76, 27.26], [2.87, 2.33, 26.37], [0.33, 5.26, 26.52], [0.33, 8.29, 26.61], [1.36, 6.79, 25.81], [1.46, 4.05, 25.43], [1.4, 0.72, 25.5], [4.11, 5.07, 24.9], [3.99, 8.58, 25.11], [4.44, 2.28, 24.26], [2.85, 6.84, 24.1], [0.36, 0.54, 23.76], [0.42, 3.92, 23.71], [2.14, 3.04, 23.15], [2.19, 8.83, 23.08], [-0.04, 7.48, 23.11]], "largest_force_eV_per_A": 0.038}, "notes_on_the_results": {"warnings": ["The slab of B carries a field, by which its levels are put 0.15 eV higher at the interface than in its middle. The values are less sure for that.", "Alone, the slab of B has states deep in its gap, as a face that isn't fully reconstructed does. Its bare levels, the dipole and the work may therefore be far from a real surface's, and so may the line-up where the crystals hardly bond.", "In the slab of CaSb₂O₆, the elements' potentials have shifted from the bulk's by amounts that differ by 0.33 eV, and their mean places its edges.", "The joined cell has next to no gap in r²SCAN, so the offsets depend on how the states there are filled.", "The joined cell has rearranged, moving an atom of O in CaSb₂O₆ by 2.8 Å, and another search could end elsewhere.", "The crystals have begun to react or mix, and the values include that. These atoms have lost at least half of their shortest bonds to their own crystal, and are bonded to the other: 1 O of CaSb₂O₆ (from Sb to B).", "Alone, the slab of B has rearranged, moving an atom of B by 1.9 Å. Its bare levels are that slab's, and the work is measured against it.", "The method joins the film to the table's slab again only where under 0.5 J/m² of work is left, so this joined cell is the search's own, and may not be the lowest. A lower one would have a higher work, and could have another line-up and dipole.", "The comparison with measurements had each search's own bare slabs and joined cell, so it doesn't test a work that is found this way."]}, "run_times": ["structure search with the learned potential PET-MAD and D3 (159 atoms): 279 s on 16 vCPUs (Intel Xeon).", "r²SCAN+rVV10 potentials and edges of a bulk crystal in our DFT code, 2 runs (9 to 12 atoms): 4 s each on 16 vCPUs (AMD EPYC).", "HSE06 band edges of a bulk crystal in our DFT code, 2 runs (9 to 12 atoms): 7 to 10 s each on 16 vCPUs (AMD EPYC, Intel Xeon).", "r²SCAN+rVV10 relaxation of a slab in our DFT code, 3 runs (63 to 159 atoms): 46 to 409 s each on 16 vCPUs (AMD EPYC, Intel Xeon).", "r²SCAN+rVV10 single point of a slab in our DFT code, 3 runs (63 to 159 atoms): 32 to 123 s each on 16 vCPUs (AMD EPYC, Intel Xeon).", "r²SCAN+rVV10 single point of the table's slab in our DFT code (96 atoms): 55 s on 16 vCPUs (Intel Xeon).", "HSE06 band edges of B, at listed points and over the zone, in our DFT code (12 atoms): 10 s on 16 vCPUs (AMD EPYC).", "HSE06 band edges of CaSb₂O₆, at listed points and over the zone, in our DFT code (9 atoms): 9 s on 16 vCPUs (Intel Xeon)."]}